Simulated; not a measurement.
{"series": "Local modes of v_N–H_i in wurtzite AlN, by charge", "what_changes": "the charge", "about": "These values are gathered from the members' own records, and the series may have further members that aren't given here. A pair of members is compared in the methods that have both. The methods disagree on it if two put it in opposite orders, each by more than any stated margin, and it's otherwise too close to tell if one is within that margin. Signs are counted likewise. A percentage is null where the mean size is within the margin. Agreement between methods doesn't show that they're right.", "quantities": [{"quantity": "the harmonic wavenumber of the highest local vibrational mode of the defect's light atoms and their neighbours, in cm⁻¹", "methods_and_checks": ["Plane-wave PAW DFT in VASP, by finite displacements, in cells of 64 to 224 sites. Each method relaxes the defect itself, on one fixed lattice. A mode counts as local only outside the host's phonon bands, so a defect with none may still vibrate faster than one whose mode lies in a gap between them. Another method's value is for the mode that is highest in r²SCAN, though it may not be that method's own highest. It's r²SCAN's value times their ratio, which may be from a smaller cell or fewer k-points. A small v is a vacancy. For modes of H, r²SCAN passed a check against 43 measured lines, mostly stretches, in Si, Ge, III–V and II–VI compounds and oxides. Taking the anharmonic fundamental where one is given, it was 3.3% off on average and 12% at worst, and its changes between defects in one host were 15% off, with the right sign in all 61 that were over 3%. Ten of those stretches have only a harmonic value, which was 5% too high on average. With the same anharmonic shifts, HSE06 was about 4% off (mostly too high), PBEsol 6% (mostly too low) and RPBE 3%."], "members": [{"member": "-2", "note": "In r²SCAN it lies 136% above the host's phonon bands. The light atom with the largest share is H (98%), which is nearest to Al at 1.62 Å and Al at 1.62 Å.", "r²SCAN": 2119.0, "HSE06": 2092.0, "PBEsol": 2021.0, "RPBE": 2048.0}, {"member": "-1", "note": "In r²SCAN it lies 140% above the host's phonon bands. The light atom with the largest share is H (98%), which is nearest to Al at 1.63 Å and Al at 1.63 Å.", "r²SCAN": 2153.0, "HSE06": 2125.0, "PBEsol": 2055.0, "RPBE": 2095.0}, {"member": "0", "note": "In r²SCAN it lies 146% above the host's phonon bands. The light atom with the largest share is H (98%), which is nearest to Al at 1.63 Å and Al at 1.63 Å.", "r²SCAN": 2210.0, "HSE06": 2179.0, "PBEsol": 2109.0, "RPBE": 2158.0}, {"member": "+2", "note": "In r²SCAN it lies 7% above the host's phonon bands. The light atom with the largest share is H (78%), which is nearest to Al at 2.01 Å and Al at 2.01 Å. The H is substitutional.", "r²SCAN": 962.0, "HSE06": 957.0, "PBEsol": 924.0, "RPBE": 932.0}], "agreement": {"margin": 10.0, "all methods": {"on_each_member's_sign": {"agree": 4, "disagree": 0}, "on_each_pair's_order": {"agree": 6, "disagree": 0}}, "HSE06 against r²SCAN": {"on_each_member's_sign": {"agree": 4, "disagree": 0}, "on_each_pair's_order": {"agree": 6, "disagree": 0}, "mean_difference": -22.8, "mean_absolute_difference_as_percent_of_the_mean_size": 1.2, "mean_absolute_difference_in_changes_between_members_as_percent_of_their_mean_size": 2.1}, "PBEsol against r²SCAN": {"on_each_member's_sign": {"agree": 4, "disagree": 0}, "on_each_pair's_order": {"agree": 6, "disagree": 0}, "mean_difference": -83.8, "mean_absolute_difference_as_percent_of_the_mean_size": 4.5, "mean_absolute_difference_in_changes_between_members_as_percent_of_their_mean_size": 5.0}, "RPBE against r²SCAN": {"on_each_member's_sign": {"agree": 4, "disagree": 0}, "on_each_pair's_order": {"agree": 6, "disagree": 0}, "mean_difference": -52.8, "mean_absolute_difference_as_percent_of_the_mean_size": 2.8, "mean_absolute_difference_in_changes_between_members_as_percent_of_their_mean_size": 3.4}}}]}